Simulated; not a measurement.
{"formula": "Fr2U3S6", "space_group": "C2/m", "property": "a calculation that gave no result", "of": {"calculation": "the phonons' Boltzmann equation", "settings": {"functional": "r2SCAN", "temperature": 300, "grain": 100}}, "method": {"name": "the phonons' Boltzmann equation, for the crystal as relaxed in r²SCAN+rVV10", "program": "dft"}, "notes": ["The remaining notes are on the crystal's structure and ground state.", "Nearly all the compounds of Fr from which the hull is built are copies of like elements' compounds, so a missing competing phase is likelier than usual.", "A partly filled 5f shell has several states in r²SCAN, and a calculation can end in one that is up to 0.1 eV per atom above the lowest, with another gap and another ranking of the magnetic orders. In our tests, r²SCAN's volumes for metals with moments on uranium ran from 4% too small to 7% too large.", "DFT can miss strong correlation in the 5f bands of uranium, so the real states at the Fermi level may be quite different.", "r²SCAN+rVV10 can give a metal moments that are too large, or that the real one lacks, and can choose the wrong order."], "caution": "The crystal's structure or ground state is in some doubt; see the notes after the results.", "structure": {"cell": {"a": 7.116, "b": 12.324, "c": 8.655, "beta": 105.87}, "sites": [["Fr", "4g", 0, 0.1668, 0], ["U", "2c", 0, 0, 0.5], ["U", "4h", 0, 0.334, 0.5], ["S", "4i", 0.2737, 0, 0.3236], ["S", "8j", 0.2247, 0.1672, 0.6759]], "relaxed_in": "r²SCAN+rVV10", "starting_structure": "a guess, made by putting other elements into another crystal's structure, with its cell estimated from like compounds, by learned potentials and a fit to DFT's volumes"}, "ground_state": {"method": "r²SCAN+rVV10", "program": "dft", "energy_above_hull_meV_per_atom": 0, "magnetic_order": "ferromagnetic", "kind_of_order_is_decided_in_this_method": false}, "notes_on_the_results": {"notes": ["The conductivity isn't settled, since in 1 of the first 2 pairs of displaced supercells the electrons settled with other magnetic moments than the crystal's at rest. The supercells have other k-points and another smearing than the ground state, which can change a metal's moments too.", "The remaining notes are on the crystal's structure and ground state.", "The ground state's moments on uranium are the spins alone, without the orbital moments that spin–orbit coupling brings. The real moments on uranium, and their order, may be quite different, and in many such metals they vanish.", "The magnetic order is undecided, since the lowest states are too close to rank with confidence.", "Spin–orbit coupling takes the ground state's density of states at the Fermi level from 0.34 to 0.45 per eV per atom."]}, "run_times": {"this_calculation": ["Drawing of randomly displaced supercells: 2 s on 4 vCPUs (AMD EPYC).", "r²SCAN+rVV10 single point, with its SCF unconverged, 2 runs (55 atoms, 12 k-points, spin-polarised): 15 to 16 min each on 16 vCPUs (AMD EPYC).", "r²SCAN+rVV10 single point, 2 runs (55 atoms, 12 k-points, spin-polarised): 79 min to 2.1 h each on 32 vCPUs (AMD EPYC).", "r²SCAN+rVV10 single point, 2 runs (33 atoms, 12 k-points, spin-polarised): 40 to 49 min each on 16 vCPUs.", "Together these used 140 vCPU-hours."]}}